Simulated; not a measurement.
{"formula": "Gd(SeO3)F", "space_group": "P-1", "property": "effective masses", "method": {"name": "r²SCAN without spin–orbit coupling or phonons, as the bare bands' conductivity masses, averaged over each edge's carriers at 300 K", "program": "The DFT code and BoltzTraP2 26.3.1"}, "notes": ["A carrier's mass is the harmonic mean over directions.", "The distance to the next band is the least at one k-point, among the states within 0.1 eV of the edge.", "A density-of-states mass is that of one band with both spins which would hold as many carriers.", "Spin–orbit coupling on its heavy atoms can change the masses markedly.", "The moments are held in their order, which a real crystal may have lost at 300 K. Another order, even of nearly the same energy, can halve or double a heavy mass.", "Coordinates of k are in the reciprocal axes of the conventional cell.", "The remaining notes are on the crystal's structure and ground state.", "The gap in r²SCAN is typically 20 to 30% too narrow, by our tests.", "r²SCAN can choose the wrong magnetic order, or give one to a crystal that really has none."], "caution": "Some of these results are doubtful; see the notes after them.", "structure": {"cell": {"a": 4.45, "b": 6.591, "c": 7.055, "alpha": 92.57, "beta": 95.08, "gamma": 96.82}, "sites": [["Gd", "2i", 0.0434, 0.1385, 0.2581], ["Se", "2i", 0.1813, 0.3547, 0.779], ["O", "2i", 0.0133, 0.1842, 0.9281], ["O", "2i", 0.085, 0.4917, 0.269], ["O", "2i", 0.1233, 0.1781, 0.5878], ["F", "2i", 0.4558, 0.8368, 0.76]], "relaxed_in": "r²SCAN", "starting_structure": "a guess, made by putting other elements into another crystal's structure, and relaxing or resizing it with learned potentials"}, "values": {"electron_mass_mₑ": 10, "electron_masses_by_direction_mₑ": {"at 7° from [111]": 4.7, "at 25° from [1−10]": 21, "at 6° from [11−1]": 30}, "electron_density_of_states_mass_mₑ": 6.0, "effective_density_of_conduction_states_at_300_K_per_cm3": 3.7e+20, "conduction_bottom_at": "zone-boundary point k = (0.5, 0, −0.5)", "distance_to_the_next_conduction_band_of_its_spin_eV": 0.02, "distance_to_the_conduction_bottom_of_the_other_spin_eV": 0.22, "hole_mass_mₑ": 2.4, "hole_masses_by_direction_mₑ": {"at 10° from the normal to the bc plane": 1.2, "at 24° from b": 2.7, "at 20° from c": 12}, "hole_density_of_states_mass_mₑ": 2.6, "effective_density_of_valence_states_at_300_K_per_cm3": 1.1e+20, "valence_top_at": "near k = (−0.49, 0.07, 0.36)", "distance_to_the_next_valence_band_of_its_spin_eV": 0.05, "distance_to_the_valence_top_of_the_other_spin_eV": 0.06}, "ground_state": {"method": "r²SCAN", "program": "dft", "energy_above_hull_meV_per_atom": 26, "magnetic_order": "ferromagnetic", "kind_of_order_is_decided_in_this_method": false}, "notes_on_the_results": {"notes": ["HSE06 puts the conduction bottom at zone-boundary point k = (0.5, −0.5, 0), so the electrons' masses may differ from these.", "The conduction bottom may be gadolinium's empty 4f level, as it chiefly was in 13 of the 29 crystals with Gd and a gap over 4 eV whose edges we analysed. The electrons' masses then depend strongly on where that level falls, and in one repeat a second code's was nearly three times as heavy.", "The remaining notes are on the crystal's structure and ground state.", "Another structure of this formula, one built by analogy with a form of HoSeO₃F, in space group P2_1/c, lies 18 meV per atom below the crystal.", "The magnetic order is undecided, since the lowest states are too close to rank with confidence.", "The gap depends on the order: in r²SCAN and on the same k-points, another state, with opposed spins and no net moment, has a gap that is 0.09 eV wider."], "on_the_method": {"known_error": "We have no test on magnets or on bands as narrow as its electrons', whose masses depend strongly on the functional, and whose real carriers often hop as small polarons."}}, "run_times": {"this_property": ["r²SCAN single point with band energies, 6 runs (12 atoms, 210 k-points, spin-polarised): from 16 s (bands at 1 k-point) to 32 s (bands at 320 k-points) on 16 vCPUs (AMD EPYC), summing to 2.6 min.", "BoltzTraP2, band interpolation and Boltzmann transport (12 atoms, 20 bands, 628 irreducible k-points): 18 s on 4 vCPUs (AMD EPYC).", "Together these used 43 vCPU-minutes."]}}